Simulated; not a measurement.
{"formula": "TiNiAg", "space_group": "I4mm", "property": "plasma frequency and Fermi velocity", "method": {"name": "r²SCAN", "program": "The DFT code and BoltzTraP2 26.3.1", "known_error": "In our tests on 28 metals, its plasma frequencies missed the measured ones by 13% in the median and were mostly too high, most of all in the magnets Fe and FeSn, at 1.7 and 2.6 times the measured."}, "notes": ["BoltzTraP2 interpolated the bands from 380 irreducible k-points. The sums over the Fermi surface are at 300 K, without spin–orbit coupling. The plasma frequency is Drude's, unscreened. All electrons are taken to have one mean free path λ, which isn't calculated. Correlations that make electrons heavier are left out."], "structure": {"cell": {"a": 3.169, "c": 8.655}, "sites": [["Ti", "2a", 0, 0, 0], ["Ni", "2a", 0, 0, 0.3696], ["Ag", "2a", 0, 0, 0.6894]], "relaxed_in": "r²SCAN", "starting_structure": "a guess, made by putting other elements into another crystal's structure, and relaxing or resizing it with learned potentials"}, "values": {"plasma_frequency_eV": 3.71, "rms_fermi_velocity_1e5_m_per_s": 4.44, "resistivity_times_mean_free_path_1e-16_ohm_m2": 16.7, "lowest_plasma_frequency_eV": 2.5, "highest_plasma_frequency_eV": 4.18, "resistivity_times_mean_free_path_along_best_axis_1e-16_ohm_m2": 13.7, "resistivity_times_mean_free_path_along_worst_axis_1e-16_ohm_m2": 29.3}, "ground_state": {"method": "r²SCAN", "program": "dft", "energy_above_hull_meV_per_atom": 115, "magnetic_order": "none"}, "notes_on_the_results": {"notes": ["The plasma frequency is 4.18 eV in the ab plane and 2.50 along c, with a root mean square of 3.71. On their own k-mesh, these sums have 0.39 states per eV and atom at the Fermi level.", "The resistivity times λ is 13.7 × 10⁻¹⁶ Ω m² in the ab plane and 29.3 along c, with a harmonic mean of 16.7."]}, "run_times": {"this_property": ["r²SCAN single point with band energies, 3 runs (3 atoms, 972 k-points): from 15 s (bands at 161 k-points) to 21 s (bands at 380 k-points) on 4 vCPUs (Intel Xeon), summing to 53 s.", "BoltzTraP2, band interpolation and Boltzmann transport, 2 runs (3 atoms, 3 bands): 5 s (161 irreducible k-points) and 5 s (380 irreducible k-points) on 4 vCPUs (AMD EPYC).", "Together these used 4.2 vCPU-minutes."]}}